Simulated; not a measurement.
{"series": "Adsorption of the monoaminosilanes on Si(111), with one H on each top Si atom", "what_changes": "the amino group", "about": "These values are gathered from the members' own records, and the series may have further members that aren't given here. A pair of members is compared in the methods that have both. The methods disagree on it if two put it in opposite orders, each by more than any stated margin, and it's otherwise too close to tell if one is within that margin. Signs are counted likewise. A percentage is null where the mean size is within the margin. Agreement between methods doesn't show that they're right.", "quantities": [{"quantity": "adsorption energy, in eV", "methods_and_checks": ["Plane-wave PAW DFT, with one adsorbate in a periodic slab's cell. A learned potential proposed the poses, r²SCAN+rVV10 relaxed the best, and the other functionals took its lowest structure, which they relaxed again on metals and left as it was elsewhere, so another form may be lower in them. Each value is for the lowest structure found in which the adsorbate stays whole, counted from the clean slab and the free adsorbate, and is negative for binding. A member that reacted in every start, or in effect in its lowest structure, is missing. Reactions weren't searched for and no barrier was calculated, so a member with no remark on a lower product may be only metastable too. Members can also differ in their cell, as each one's coverage shows, and unlike surfaces in their slab's thickness and in how fully they're ended."], "members": [{"member": "SiH3(NMe2)", "note": "0.9 per nm²; no bond to the surface; its class is unchecked against measurements", "r²SCAN+rVV10": -0.28, "rev-vdW-DF2": -0.32, "RPBE-D3": -0.31, "HSE06-D3": -0.41, "ωB97M-V": -0.37}, {"member": "SiH3(NEt2)", "note": "0.9 per nm²; no bond to the surface; its class is unchecked against measurements", "r²SCAN+rVV10": -0.36, "rev-vdW-DF2": -0.38, "RPBE-D3": -0.37, "HSE06-D3": -0.51, "ωB97M-V": -0.48}, {"member": "SiH3(NiPr2)", "note": "0.9 per nm²; no bond to the surface; its class is unchecked against measurements", "r²SCAN+rVV10": -0.4, "rev-vdW-DF2": -0.41, "RPBE-D3": -0.39, "HSE06-D3": -0.54, "ωB97M-V": -0.53}, {"member": "SiH3(NSi2H6)", "note": "0.9 per nm²; no bond to the surface; its class is unchecked against measurements", "r²SCAN+rVV10": -0.32, "rev-vdW-DF2": -0.36, "RPBE-D3": -0.36, "HSE06-D3": -0.54, "ωB97M-V": -0.45}], "agreement": {"margin": 0.05, "all methods": {"on_each_member's_sign": {"agree": 4, "disagree": 0}, "on_each_pair's_order": {"agree": 2, "disagree": 0, "too_close_to_tell": 4}}, "rev-vdW-DF2 against r²SCAN+rVV10": {"on_each_member's_sign": {"agree": 4, "disagree": 0}, "on_each_pair's_order": {"agree": 2, "disagree": 0, "too_close_to_tell": 4}, "mean_difference": -0.0275, "mean_absolute_difference_as_percent_of_the_mean_size": 8.1, "mean_absolute_difference_in_changes_between_members_as_percent_of_their_mean_size": 27.5}, "RPBE-D3 against r²SCAN+rVV10": {"on_each_member's_sign": {"agree": 4, "disagree": 0}, "on_each_pair's_order": {"agree": 2, "disagree": 0, "too_close_to_tell": 4}, "mean_difference": -0.0175, "mean_absolute_difference_as_percent_of_the_mean_size": 6.6, "mean_absolute_difference_in_changes_between_members_as_percent_of_their_mean_size": 42.5}, "HSE06-D3 against r²SCAN+rVV10": {"on_each_member's_sign": {"agree": 4, "disagree": 0}, "on_each_pair's_order": {"agree": 2, "disagree": 0, "too_close_to_tell": 4}, "mean_difference": -0.16, "mean_absolute_difference_as_percent_of_the_mean_size": 47.1, "mean_absolute_difference_in_changes_between_members_as_percent_of_their_mean_size": 70.0}, "ωB97M-V against r²SCAN+rVV10": {"on_each_member's_sign": {"agree": 4, "disagree": 0}, "on_each_pair's_order": {"agree": 3, "disagree": 0, "too_close_to_tell": 3}, "mean_difference": -0.117, "mean_absolute_difference_as_percent_of_the_mean_size": 34.6, "mean_absolute_difference_in_changes_between_members_as_percent_of_their_mean_size": 32.5}}}]}